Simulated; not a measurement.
{"property": "local vibrational modes of a defect", "host": "rhombohedral LaAlO₃", "formula": "LaAlO3", "defect": "Ca on a site of La paired with an interstitial H", "symbol": "Ca_La–H_i", "charge": "0", "space_group_of_the_host": "R-3c", "series": ["Local modes of an interstitial H paired with another defect, in rhombohedral LaAlO₃", "Local modes of Ca_La–H_i in rhombohedral LaAlO₃, by charge", "Local modes of Ca_La–H_i(0) across hosts"], "method": "Every value is calculated by DFT, and not measured, in the plane-wave PAW program VASP 6.6.1, and is in the meta-GGA r²SCAN unless it's under another method's name. The cell has 80 sites, on the lattice of r²SCAN in our DFT code, with one mean-value k-point, a cutoff of 500 eV and the PAW files Al, Ca_sv_GW, H_GW, La_GW and O_GW_new. Each run began with a rough one in PBEsol. The form and spin that it starts from were the lowest at this charge in HSE06, in a search of many sites, shapes and spins in our DFT code, on an earlier build, in which this charge is stable for some Fermi levels. That leaves out states whose carrier spreads into the host's bands. Such a search misses a lower form in about 4% of cases. r²SCAN relaxed that start, and moved the light atom (H#1) by ±0.02 Å along three axes. The other force constants began as the perfect supercell's in r²SCAN, with guessed springs for new bonds. Those that a local mode needs were then calculated, by further moves along it, until at least 95% of it lay along calculated moves. That analysis is by our own code. To compare methods, the screened hybrid HSE06 and the GGAs PBEsol and RPBE were each set to relax the defect in that cell, and to move it there along the highest of those modes, up to three (only the highest of a degenerate set), allowing for a small change in their shape. All keep that one lattice. Each method's own would change its values. A stretch's anharmonic levels solve Schrödinger's equation on r²SCAN's curve along that mode alone. That leaves out its coupling to bends, rotation and the neighbours' own motion, which matters most for H between two atoms or in a strong hydrogen bond. There is no dispersion term, spin–orbit coupling, temperature or zero-point expansion of the lattice.", "lab_check": "For modes of H, r²SCAN passed a check against 43 measured lines, mostly stretches, in Si, Ge, III–V and II–VI compounds and oxides. Taking the anharmonic fundamental where one is given, it was 3.3% off on average and 12% at worst, and its changes between defects in one host were 15% off, with the right sign in all 61 that were over 3%. Ten of those stretches have only a harmonic value, which was 5% too high on average. With the same anharmonic shifts, HSE06 was about 4% off (mostly too high), PBEsol 6% (mostly too low) and RPBE 3%. Over both H and heavier atoms, 45 isotope shifts were 4.6% off. Most of the measured lines were read in abstracts, reviews and tables, and no mode in a gap of the host's bands was among them.", "known_error": "In 95 defects in oxides, nitrides and other crystals with wide gaps, a cell of about twice this size changed local modes by 0.5% on average and 2.6% at most, but for one that relaxed otherwise. A 2×2×2 k-mesh changed those of about 120 defects by 0.2% on average and 3% at most. Harder PAW files at 950 eV changed 115 defects' modes by 0.5% on average and 7% at most. Moving every atom changed three defects' by at most 0.2%. A mode near a band's edge can count as local in one cell and not in another, and one can be missed if it's weakly localised, above all in a gap, or if it lies mostly on a displaced neighbour. Under 1,000 cm⁻¹ HSE06's values, which come from its forces, are now and then rough. ", "definitions": "A local mode here lies outside the perfect crystal's phonon bands (over 1% above their top, or in a gap and 2.5% clear of them), and has at least 30% of its kinetic energy on the light atoms and their neighbours. The defect's other atoms may have modes of their own, which are given apart, and only where they were calculated and lie over 2% above the bands. The point group is that of the atoms within about 3 Å of the defect, to 0.05 Å. Modes that it makes degenerate are given as one, at their mean, since the cell's shape and its k-points can split them, and can lower the point group too. Wavenumbers are harmonic unless they're called anharmonic, and are for each element's commonest isotope. Whether a mode shows in infrared absorption or Raman scattering isn't calculated. A light atom's force constants and own wavenumbers are with every other atom held, along its three principal axes, and aren't lines of a spectrum. Its quartiles are those of the wavenumbers among which its kinetic energy along that axis is shared once all atoms move. Inside the host's bands these are rough, since they rest mostly on the perfect crystal's force constants, and are no sharp lines. A small v is a vacancy.", "notes": ["In its shape's description a list of an atom's neighbours stops at twelve, so more can lie within its range of lengths."], "structure_in_r²SCAN": {"shape": "One Ca lies 0.31 Å from a 12-fold site of La, with 1 H at 2.26 Å and 11 O at 2.41 to 2.99 Å. One H lies between the sites, with 1 O at 0.99 Å. Those two atoms are 2.26 Å apart.", "point_group": "C1", "atoms_Å": {"H#1": "0.000 0.000 0.000", "O#2": "-0.133 -0.616 -0.759", "Ca#3": "-1.532 0.343 1.629", "La#4": "1.380 1.921 -0.805", "O#5": "1.049 0.292 1.298"}, "largest_force_left_eV/Å": 0.008}, "electrons_in_r²SCAN": {"net_spin_μB": 0, "least_gap_within_one_spin_at_the_k_point_eV": 4.84, "energies_of_other_net_spins_above_it_unrelaxed_eV": {"2 μB": 4.85}}, "top_of_the_host's_phonon_bands_in_r²SCAN": "767 cm⁻¹, from the force constants of a perfect cell of 160 sites. Those lack the long-range field of the longest longitudinal optical waves, which may lie higher, or in a gap. Without that field a gap among the optical bands can also close, and a mode in it then isn't listed.", "local_modes": [{"r²SCAN_wavenumber_cm⁻¹": 3212, "degeneracy": 1, "lies": "319% above the host's phonon bands", "motion": "It mainly stretches O#2–H#1.", "shares_of_its_kinetic_energy": {"H#1": 0.94, "O#2": 0.06}, "moves_for_a_longest_of_1": {"H#1": "0.03 0.67 0.74", "O#2": "-0.01 -0.04 -0.05"}, "changes_of_bonds_with_those_moves": {"H#1–O#2": 1.06, "H#1–Ca#3": -0.62, "H#1–La#4": -0.29}, "direction_of_H#1's_move": "42° from the c axis", "isotopes_in_r²SCAN": [{"change": "D in place of H at H#1", "wavenumber_cm⁻¹": 2341, "shift_cm⁻¹": -870.9, "ratio_of_H's_to_D's": 1.372}, {"change": "¹⁸O in place of ¹⁶O at O#2", "wavenumber_cm⁻¹": 3201, "shift_cm⁻¹": -10.8}], "anharmonic_in_r²SCAN": {"fundamental_cm⁻¹": "not given, as the stretch pulls on the neighbours too hard for one coordinate to describe it, which makes its harmonic value rough too", "change_in_O#2–H#1_in_Å_and_energy_in_eV": ["-0.266 2.878", "-0.133 0.469", "0.000 0.000", "0.133 0.227", "0.266 0.647", "0.399 1.050", "0.532 1.372"]}, "by_method_cm⁻¹": {"r²SCAN": 3212, "HSE06": 3311, "PBEsol": 2971, "RPBE": 3174}, "methods'_range_as_%_of_their_mean": 10.7}, {"r²SCAN_wavenumber_cm⁻¹": 1110, "degeneracy": 1, "lies": "45% above the host's phonon bands", "motion": "H#1 moves across its bond to O#2: a bend, or wag.", "shares_of_its_kinetic_energy": {"H#1": 0.95, "O#2": 0.02}, "moves_for_a_longest_of_1": {"H#1": "0.95 0.19 -0.25"}, "changes_of_bonds_with_those_moves": {"H#1–Ca#3": 0.8, "H#1–La#4": -0.75}, "direction_of_H#1's_move": "76° from the c axis", "isotopes_in_r²SCAN": [{"change": "D in place of H at H#1", "no_value": "It then mixes with other modes, or no longer counts as local."}], "by_method_cm⁻¹": {"r²SCAN": 1110, "HSE06": 1117, "PBEsol": 1096, "RPBE": 1071}, "methods'_range_as_%_of_their_mean": 4.2}, {"r²SCAN_wavenumber_cm⁻¹": 1036, "degeneracy": 1, "lies": "35% above the host's phonon bands", "motion": "H#1 moves across its bond to O#2: a bend, or wag.", "shares_of_its_kinetic_energy": {"H#1": 0.9, "O#2": 0.02}, "moves_for_a_longest_of_1": {"H#1": "0.27 -0.74 0.62"}, "changes_of_bonds_with_those_moves": {"H#1–Ca#3": -0.16, "H#1–La#4": 0.62}, "direction_of_H#1's_move": "52° from the c axis", "isotopes_in_r²SCAN": [{"change": "D in place of H at H#1", "no_value": "It then mixes with other modes, or no longer counts as local."}], "by_method_cm⁻¹": {"r²SCAN": 1036, "HSE06": 1039, "PBEsol": 1009, "RPBE": 950}, "methods'_range_as_%_of_their_mean": 8.9}], "light_atoms_in_r²SCAN": [{"atom": "H#1", "neighbours_Å": {"O#2": 0.987, "Ca#3": 2.262, "La#4": 2.499}, "nearest_N_O_or_F_that_it_faces": "O#5, at 1.69 Å from it and 2.54 Å from O#2, with an angle of 141° at the H", "principal_axes": [{"axis": "0.03 0.67 0.74", "force_constant_eV/Å²": 35.9, "own_wavenumber_cm⁻¹": 3114, "quartiles_cm⁻¹": [3210, 3210, 3210]}, {"axis": "0.89 0.32 -0.32", "force_constant_eV/Å²": 4.38, "own_wavenumber_cm⁻¹": 1087, "quartiles_cm⁻¹": [1110, 1110, 1110]}, {"axis": "-0.45 0.67 -0.59", "force_constant_eV/Å²": 3.64, "own_wavenumber_cm⁻¹": 991, "quartiles_cm⁻¹": [1040, 1040, 1040]}], "harmonic_zero_point_energy_saved_by_D_meV": 92}], "bonds_by_method_Å": {"H#1–O#2": {"r²SCAN": 0.987, "HSE06": 0.982, "PBEsol": 1.01, "RPBE": 0.992}, "H#1···O#5": {"r²SCAN": 1.694, "HSE06": 1.697, "PBEsol": 1.678, "RPBE": 1.733}}, "host_crystal": {"primitive_cell_Å": ["-2.6844 1.5498 4.3704", "-2.6844 -1.5498 -4.3704", "0.0000 -3.0997 4.3704"], "supercell_matrices": {"80 sites": [[0, 0, 2], [2, 0, 0], [0, 2, 0]]}}, "run_times": ["r²SCAN relaxation, force constants and local modes, in VASP, in the small cell (81 atoms): 4,412 s on 16 vCPUs (AMD EPYC).", "HSE06 relaxation and displacements, in VASP, in the small cell (81 atoms): 3,746 s on 32 vCPUs (AMD EPYC).", "PBEsol relaxation and displacements, in VASP, in the small cell (81 atoms): 2,485 s on 16 vCPUs (AMD EPYC).", "RPBE relaxation and displacements, in VASP, in the small cell (81 atoms): 1,236 s on 16 vCPUs (Intel Xeon).", "r²SCAN single point at another spin, in VASP, in the small cell (81 atoms): 428 s on 16 vCPUs (AMD EPYC)."]}